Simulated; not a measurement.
{"reaction": "Mo(CH3O)3Cl2 + CH3OH → Mo(CH3O)4Cl + HCl", "what": "Protolysis in the gas: the CH3O of CH3OH takes the place of Cl on Mo, and that leaves with its H.", "about": "One reaction of two uncharged molecules in the gas. The first is a precursor for atomic layer or chemical vapour deposition, a fragment of one or the product of its earlier exchanges, and the other a co-reactant, etchant, by-product or radical that it may meet. Such reactions run where doses overlap, and are only analogues of those on a surface. The reaction was listed by rule, so the same pair may react faster in another way, and its molecules may never have been made. Each is taken as a monomer, though some, such as BH3 and many of Al's, dimerise. Formulas show which atoms are joined, and no multiple bonds.", "method": {"program": "PySCF 2.15.1, in Gaussian basis sets with density fitting. Elements beyond Kr have scalar-relativistic core potentials, and lighter ones no relativity.", "search": "The learned potential OrbMol-v2 searched each molecule's shapes, conformers and spins. It sought the path from random guesses with the bonds half made, and by drawing the free molecules together, and followed each saddle down on both sides. Isomers of one complex are taken to interconvert freely.", "structures": "The lowest few forms of each molecule and the lowest path's saddles were relaxed in ωB97X-D3(BJ), in def2-TZVP with def2-SVP on C and H. So were that path's intermediates, and the reactants' complex and the deepest one where the potential binds them by over 34 kJ/mol, in one whole spin. That functional also gave the harmonic vibrations (by finite differences), the dipoles, the Mayer bond orders and the Hirshfeld charges, whose free atoms are spherical, spin-restricted Hartree–Fock ones.", "energies": "Single points on those structures in def2-TZVPD, with no counterpoise correction. ωB97M-V is the main method, and each molecule has the spin that is lowest in it. Open shells are unrestricted, and so is a singlet saddle, pair's complex or molecule with a partly filled d shell, where ωB97X-D3(BJ) finds that lower. Those states were tested for stability only in that functional, from which the others start. The d⁰ molecules of Cr, Ru and Os were tested too, unless a doubt says otherwise, but are taken as open shells only where all four functionals prefer that by 8 kJ/mol or more, since exact exchange favours it. Other singlet molecules are restricted and untested. r²SCAN has no exact exchange, and usually puts barriers too low. Spin–orbit coupling is left out, but for the levels of free O, OH and halogen atoms, which are from separate first-order PBE0 runs in our DFT code.", "thermal_terms": "Ideal gases at 1 bar, of rigid rotors with unscaled harmonic vibrations, each in one conformer. The entropy of modes under about 100 cm⁻¹ is damped by Grimme's formula. All the methods share these terms."}, "known_errors": ["Against measurements on small molecules, ωB97M-V missed three of our five marks. Its reaction enthalpies are off by 7 kJ/mol on average (8%) in 27 cases with no transition metal, which passed, and by 20 (24%) in 14 with one, which missed. Its 16 rates of abstraction are off threefold on average, which passed. Its 12 other rates are off twentyfold, and their changes between like cases by 106%, which missed. The worst are its only two of transition metals: Ti(NMe2)4 with NH3 is ten million times too slow, for no known reason, and Fe(CO)4 with H2, which changes spin, 20,000 times too fast. Its 20 activation energies are off by 7 kJ/mol (42%), which missed. In that order CCSD(T), which lacks that Ti case, is off by 6%, 16%, elevenfold, eightfold and 21%. Four more cases have no calculated rate. Nearly all the rates are of silanes and germanes, and none is of Mo, W, Ru, Rh or Ir, nor of an exchange between centres, a silylation, an addition to an oxo or a transfer of O.", "In 47 random cases with a rate, most of them small, a separate search from other random starts gave one over ten times higher in 1 (2%), by 300,000 times, and over ten times lower in 2.", "DFT refines only the potential's lowest saddle for a stage, unless that fails. "], "molecules": {"Mo(CH3O)3Cl2": {"spin": "doublet", "reacting_bonds": ["Mo–Cl 2.39 Å, order 0.86"], "charges_e": ["Mo +0.84"], "dipole_D": 3.12, "symmetry_number": 1}, "CH3OH": {"spin": "singlet", "reacting_bonds": ["H–O 0.96 Å, order 0.98"], "dipole_D": 1.78, "symmetry_number": 1}, "Mo(CH3O)4Cl": {"spin": "doublet", "reacting_bonds": ["Mo–O 1.88 Å, order 1.07"], "charges_e": ["Mo +0.89"], "dipole_D": 2.32, "symmetry_number": 1}, "HCl": {"spin": "singlet", "reacting_bonds": ["H–Cl 1.28 Å, order 0.99"], "dipole_D": 1.26, "symmetry_number": 1}}, "reaction_enthalpy_at_298_K_kJ_mol": {"ωB97M-V": 11.3, "PW6B95-D3(BJ)": 18.4, "PBE0-D3(BJ)": 19.5, "r²SCAN-D4": 12.0, "range": "8.2 kJ/mol, 54% of their mean size", "signs": "agree"}, "of_which_zero_point_kJ_mol": -10.8, "reaction_entropy_at_298_K_J_mol_K": -22.4, "ωB97M-V_reaction_free_energy_at_1_bar_kJ_mol": {"100 °C": 19.8, "200 °C": 22.1, "300 °C": 24.3, "400 °C": 26.4}, "paths": [{"whole_spin": "doublet", "tries": 200, "path": "The lowest found, which DFT didn't confirm whole, so it has no rate. A lower one may exist.", "stages": [{"no_saddle_in_DFT": "The potential has one between the reactants' complex and the products' complex. DFT converged no saddle from it.", "electronic_energy_of_the_potentials_saddle_over_the_free_reactants_kJ_mol": {"ωB97M-V": -11.1, "PW6B95-D3(BJ)": -6.5, "PBE0-D3(BJ)": -9.0, "r²SCAN-D4": -19.4, "range": "12.9 kJ/mol, 112% of their mean size", "signs": "agree"}}], "lowest_complexes_found": [{"what": "the reactants' complex", "enthalpy_over_the_free_reactants_at_298_K_kJ_mol": {"ωB97M-V": -76.4, "PW6B95-D3(BJ)": -70.6, "PBE0-D3(BJ)": -69.3, "r²SCAN-D4": -75.1, "range": "7.1 kJ/mol, 10% of their mean size", "signs": "agree"}, "entropy_at_298_K_J_mol_K": -164.8, "parting": ["Mo–Cl 2.36 Å, order 0.93", "H–O 0.97 Å, order 0.94"], "forming": ["Mo–O 2.30 Å, order 0.23", "H–Cl 2.64 Å, order 0.03"], "charge_on_the_first_reactants_atoms_e": -0.17, "spin_on_them": 0.98}]}], "run_times": ["search over shapes, conformers and spins, with the learned potential OrbMol-v2, 4 runs (2 to 22 atoms): 10 to 108 s each on 4 vCPUs (AMD EPYC).", "ωB97X-D3(BJ) relaxations and vibrations, and single points in four functionals, in PySCF, 2 runs (18 to 22 atoms): 4,294 to 4,725 s each on 16 vCPUs (Intel Xeon).", "ωB97X-D3(BJ) relaxations and vibrations, and single points in four functionals, in PySCF, 2 runs (2 to 6 atoms): 8 to 31 s each on 4 vCPUs (AMD EPYC).", "search for a reaction's path, with the learned potential OrbMol-v2, 2 runs (24 atoms): 1,151 to 1,480 s each on 16 vCPUs (AMD EPYC).", "ωB97X-D3(BJ) saddle search and vibrations, and single points in four functionals, in PySCF (24 atoms): 25,060 s on 16 vCPUs (AMD EPYC).", "ωB97X-D3(BJ) relaxation of a complex, its vibrations, and single points in four functionals, in PySCF (24 atoms): 5,734 s on 16 vCPUs (AMD EPYC)."]}